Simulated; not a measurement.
{"material": "Cmcm ZrSi(001) on Cmc2₁ Si₂N₂O(110)", "family": "metals on semiconductors and insulators", "design": {"substrate": "Si2N2O", "film": "ZrSi", "fit": 1}, "method": "One abrupt interface between two stoichiometric slabs in vacuum, at 0 K, with the film strained to the substrate. Indices are on the axes of each space group's standard setting. Each crystal was relaxed beforehand in r²SCAN+rVV10 in VASP. The learned potential PET-MAD ranked its faces and endings, and with D3 chose the arrangement, and but for magnetic metals and some other magnets set the film's thinning and inner displacements and each slab's far face, which DFT holds as they are. r²SCAN+rVV10 in our DFT code (PAW, 480 eV, dipole correction) relaxed up to 6 Å on each side of the interface, and the same atoms of each slab alone, for up to three pairs of endings. The values are those of the pair with the highest work of separation less the cost of its two cuts, which is the potential's less what the bare slabs gain in DFT. Band edges are those of the unstrained bulk crystals in HSE06, plus any spin–orbit shift from r²SCAN in VASP, lined up by the atoms' potentials in each slab's middle, and followed to the interface along any field there.", "check_against_measurements": {"summary": "The barriers were compared with published measurements on 249 pairs, whatever face was measured and with a pair's two barriers related by its measured gap, and were 0.45 eV off for electrons and 0.53 for holes (root mean square), with the largest misses on wide gaps. Their differences between two substrates under one metal beat predicting none, though for electrons only narrowly without the gaps of over 5 eV, but those between two metals on one substrate didn't: they were 0.44 eV off against 0.38, though 70% of those measured at 0.2 eV or more had the right sign. The works were compared with those of 62 pairs, mostly from liquid drops on ceramics or glass and then raised by 28% (the median by which the solid metals' calculated surface energies exceed their liquids' measured surface tensions), and were 0.76 J/m² too high on average, most of all on nitrides, SiC and diamond, and their differences were worse than predicting none (1.04 against 0.54 J/m²). The dipole is unchecked. Where two metals' barriers were calculated to differ by 0.65 eV or more, the measured difference was typically a third of that, so a ranking of metals is the calculation's, and may not hold in real contacts. The 25 electron barriers that were calculated at 0.6 eV or less, with 1.5 eV or more for holes, were 0.5 eV too low on average. About a fifth of the library was added after this comparison: most of its magnets, ordered alloys and semimetals, every crystal of over 24 atoms, and those with Pr, Nd or a noble gas. Eleven electron barriers with those metals, seven of them Cr's, were then 0.77 eV off, or 0.43 without Cr on BN, which was 2.2 eV too low. Three more were stopped unfinished.", "properties": {"electron barrier": {"bar": "missed, with an error in a change of substrate of 0.63 eV, against a bar of 0.40 and 1.31 for predicting no change", "least_change_taken_as_resolved": "0.65 eV"}, "hole barrier": {"bar": "missed, with an error in a change of substrate of 0.80 eV, against a bar of 0.40 and 1.71 for predicting no change", "least_change_taken_as_resolved": "0.8 eV"}}, "failed": {"a barrier's change between two metals on one substrate": "an error of 0.44 eV, against a bar of 0.40 and 0.38 for predicting no change", "work of separation": "an error in a change of 1.04 J/m², against a bar of 0.45 and 0.54 for predicting no change"}}, "known_limit": "Against measurements of liquid metals on crystals with a gap, this method's works of separation did worse than predicting no change. They are those of ideal, clean faces, and can be many times the measured ones, above all on diamond, SiC and nitrides.", "warnings": ["Nothing tests how far the two crystals would react in time, or whether this interface could be grown. Other faces, endings or oxygen contents can give very different values."], "substrate": {"formula": "Si2N2O", "space_group": "Cmc2_1", "lattice_lengths_A": [8.874, 5.489, 4.849], "face": "(110)", "cells_in_the_ending": 1, "outer_planes_before_relaxing": "SiN, O at 0.6 Å, N at 1.2 Å, Si₂ at 1.6 Å", "on_the_relaxed_bare_face": "each element's outermost atom lies at a depth of 0.0 Å for N, 0.4 Å for Si and 0.5 Å for O", "hse06_gap_eV": 6.65, "r2scan_rvv10_gap_without_spin_orbit_coupling_eV": 5.54, "spin_orbit_coupling_included": false, "bare_ionisation_energy_eV": 7.83, "bare_electron_affinity_eV": 1.18}, "film": {"formula": "ZrSi", "space_group": "Cmcm", "lattice_lengths_A": [3.763, 9.933, 3.751], "face": "(001)", "cells_in_the_ending": 1, "outer_planes_before_relaxing": "ZrSi, ZrSi at 1.9 Å", "on_the_relaxed_bare_face": "each element's outermost atom lies at a depth of 0.0 Å for Si and 0.2 Å for Zr", "note": "The lattice lengths are the unstrained crystal's, and the bare levels the strained film's.", "bare_work_function_eV": 3.66}, "fit": "4 cells of ZrSi(001) on 3 of Si₂N₂O(110), with [1-10] along [1-10], in 75.9 Å² and 176 atoms; the film is strained by +3.4% and −1.8% in the plane and −0.8% along its normal", "values": {"electron_barrier_eV": 3.47, "hole_barrier_eV": 3.18, "work_of_separation_J_per_m2": 2.03, "shortest_distance_across_A": 1.98, "interface_dipole_eV": -0.99}, "standard_errors": {}, "definitions": {"electron_barrier_eV": "The substrate's conduction edge less the Fermi level.", "hole_barrier_eV": "The Fermi level less the substrate's valence edge.", "work_of_separation_J_per_m2": "The energy to part the interface into two relaxed slabs, with the film still strained.", "shortest_distance_across_A": "The shortest distance between an atom of the substrate and one of the film.", "interface_dipole_eV": "How far joining raises the film's levels against the substrate's, from where a common vacuum level puts them."}, "search": ["the learned potential PET-MAD, with D3's dispersion, relaxed 32 placings, and has a work of separation of 2.22 J/m² for this one", "Si₂N₂O ends, before relaxing and in one cell of its face, in SiN, O at 0.6 Å, N at 1.2 Å, Si₂ at 1.6 Å", "ZrSi ends, before relaxing and in one cell of its face, in ZrSi, ZrSi at 1.9 Å"], "other_endings": [], "bonding": "shortest distance across 1.98 Å (Si–N, the film's atom first); contacts within 1.17 times their covalent radii and 0.7 Å of both atoms' shortest: Si–N 1.3 per nm² at 1.98 Å, Zr–N 2.6 per nm² at 2.10–2.19 Å, Si–Si 2.6 per nm² at 2.35–2.46 Å, Zr–O 2.6 per nm² at 2.54–2.66 Å, Zr–Si 2.6 per nm² at 2.69–2.82 Å", "structure": {"cell_A": [[0.0, 5.217, 0.0], [-14.547, 0.0, 0.0], [0.0, 0.0, 44.8]], "symbols": "N Si O N Si Si N O Si N N Si O N Si Si N O Si N N Si O N Si Si N O Si N N Si O N Si Si N O Si N N Si O N Si Si N O Si N N Si O N Si Si N O Si N N Si O N Si Si N O Si N N Si O N Si Si N O Si N N Si O N Si Si N O Si N N Si O N Si Si N O Si N N Si O N Si Si N O Si N N Si O N Si Si N O Si N Zr Si Zr Si Zr Si Zr Si Zr Si Zr Si Zr Si Zr Si Zr Si Zr Si Zr Si Zr Si Zr Si Zr Si Zr Si Zr Si Zr Si Zr Si Zr Si Zr Si Zr Si Zr Si Zr Si Zr Si Zr Si Zr Si Zr Si Zr Si", "substrate_atoms": 120, "positions_from_the_learned_potential_A": [[-8.97, 2.26, 7.25], [-7.47, 2.62, 7.66], [-6.88, 4.1, 7.77], [-6.52, 1.46, 8.4], [-4.82, 1.68, 8.65], [-7.27, 0.01, 8.92], [-8.95, 0.19, 9.21], [-9.48, 2.77, 9.88], [-4.85, 4.31, 10.33], [-6.53, 4.71, 10.39], [-8.95, 4.51, 11.87], [-7.28, 4.88, 11.93], [-7.02, 1.17, 12.46], [-6.52, 3.77, 13.02], [-4.85, 4.01, 13.34], [-7.27, 2.33, 13.58], [-8.95, 2.56, 13.89], [-9.44, 5.16, 14.45], [-4.85, 1.45, 14.99], [-6.52, 1.84, 15.05], [-8.95, 1.61, 16.53], [-7.27, 1.99, 16.6], [-7.02, 3.5, 17.13], [-6.52, 0.89, 17.69], [-4.85, 1.12, 18.01], [-7.27, 4.66, 18.25], [-8.95, 4.89, 18.56], [-9.44, 2.27, 19.12], [-4.85, 3.78, 19.64], [-6.53, 4.19, 19.72], [-8.97, 3.93, 21.23], [-7.29, 4.3, 21.26], [-7.05, 0.54, 21.92], [-6.53, 3.14, 22.26], [-4.86, 3.36, 22.59], [-7.26, 1.76, 22.97], [-8.97, 1.94, 23.26], [-9.48, 4.49, 23.93], [-4.85, 0.84, 24.24], [-6.39, 1.54, 24.41], [-4.12, 2.26, 7.25], [-2.62, 2.62, 7.66], [-2.03, 4.1, 7.77], [-1.67, 1.46, 8.4], [-14.52, 1.68, 8.65], [-2.42, 0.01, 8.92], [-4.1, 0.19, 9.21], [-4.63, 2.77, 9.88], [-0.0, 4.31, 10.33], [-1.68, 4.71, 10.39], [-4.1, 4.51, 11.87], [-2.43, 4.88, 11.93], [-2.17, 1.17, 12.46], [-1.68, 3.77, 13.02], [-0.0, 4.01, 13.34], [-2.43, 2.33, 13.58], [-4.1, 2.56, 13.89], [-4.59, 5.16, 14.45], [-0.0, 1.45, 14.99], [-1.68, 1.84, 15.05], [-4.1, 1.61, 16.53], [-2.43, 1.99, 16.6], [-2.17, 3.5, 17.13], [-1.68, 0.89, 17.69], [-0.0, 1.12, 18.01], [-2.43, 4.66, 18.25], [-4.1, 4.89, 18.56], [-4.59, 2.27, 19.12], [-14.54, 3.78, 19.65], [-1.67, 4.15, 19.71], [-4.08, 3.91, 21.17], [-2.41, 4.34, 21.24], [-2.18, 0.67, 21.67], [-1.65, 3.27, 22.38], [-14.51, 3.44, 22.66], [-2.38, 1.77, 22.85], [-4.05, 1.96, 23.18], [-4.71, 4.54, 23.7], [-14.54, 0.87, 24.32], [-1.67, 1.19, 24.27], [-13.82, 2.26, 7.25], [-12.32, 2.62, 7.66], [-11.73, 4.1, 7.77], [-11.37, 1.46, 8.4], [-9.67, 1.68, 8.65], [-12.12, 0.01, 8.92], [-13.8, 0.19, 9.21], [-14.33, 2.77, 9.88], [-9.7, 4.31, 10.33], [-11.38, 4.71, 10.39], [-13.8, 4.51, 11.87], [-12.13, 4.88, 11.93], [-11.87, 1.17, 12.46], [-11.37, 3.77, 13.02], [-9.7, 4.01, 13.34], [-12.12, 2.33, 13.58], [-13.8, 2.56, 13.89], [-14.29, 5.16, 14.45], [-9.7, 1.45, 14.99], [-11.37, 1.84, 15.05], [-13.8, 1.61, 16.53], [-12.12, 1.99, 16.6], [-11.87, 3.5, 17.13], [-11.37, 0.89, 17.69], [-9.7, 1.12, 18.01], [-12.12, 4.66, 18.25], [-13.8, 4.89, 18.56], [-14.29, 2.27, 19.12], [-9.7, 3.78, 19.66], [-11.37, 4.17, 19.74], [-13.78, 3.93, 21.18], [-12.11, 4.28, 21.29], [-11.83, 0.54, 21.91], [-11.38, 3.15, 22.39], [-9.71, 3.38, 22.68], [-12.13, 1.72, 22.99], [-13.8, 1.99, 23.22], [-14.08, 4.6, 23.74], [-9.71, 0.86, 24.41], [-11.43, 1.25, 24.54], [-12.94, 5.19, 37.36], [-11.84, 2.63, 37.55], [-13.94, 2.56, 35.65], [-0.44, 0.03, 35.62], [-12.93, 5.2, 33.77], [-11.9, 2.49, 33.77], [-13.94, 2.55, 31.93], [-0.44, 0.03, 31.93], [-12.92, 5.19, 30.09], [-11.92, 2.52, 30.08], [-13.84, 2.49, 28.12], [-0.36, 5.19, 28.22], [-12.87, 5.09, 26.23], [-11.67, 2.43, 26.07], [-2.03, 1.28, 37.36], [-0.93, 3.94, 37.55], [-3.03, 3.86, 35.65], [-4.08, 1.33, 35.62], [-2.02, 1.28, 33.77], [-0.99, 3.8, 33.77], [-3.04, 3.86, 31.93], [-4.07, 1.34, 31.93], [-2.01, 1.25, 30.07], [-0.95, 3.77, 30.07], [-3.0, 3.84, 28.21], [-4.08, 1.37, 28.2], [-1.94, 1.16, 26.34], [-0.91, 3.81, 26.41], [-5.67, 2.58, 37.36], [-4.57, 0.02, 37.55], [-6.67, 5.17, 35.65], [-7.71, 2.64, 35.62], [-5.66, 2.59, 33.77], [-4.63, 5.1, 33.77], [-6.67, 5.16, 31.93], [-7.71, 2.64, 31.93], [-5.67, 2.59, 30.08], [-4.63, 5.11, 30.05], [-6.75, 5.18, 28.2], [-7.76, 2.67, 28.27], [-5.89, 2.45, 26.35], [-4.6, 5.12, 26.44], [-9.31, 3.88, 37.36], [-8.21, 1.33, 37.55], [-10.31, 1.25, 35.65], [-11.35, 3.94, 35.62], [-9.3, 3.89, 33.77], [-8.27, 1.19, 33.77], [-10.31, 1.25, 31.93], [-11.35, 3.95, 31.93], [-9.32, 3.9, 30.11], [-8.28, 1.2, 30.09], [-10.37, 1.27, 28.29], [-11.35, 3.95, 28.2], [-9.32, 3.86, 26.42], [-8.44, 1.23, 26.37]], "relaxed_positions_A": [[-8.97, 2.26, 7.25], [-7.47, 2.62, 7.66], [-6.88, 4.1, 7.77], [-6.52, 1.46, 8.4], [-4.82, 1.68, 8.65], [-7.27, 0.01, 8.92], [-8.95, 0.19, 9.21], [-9.48, 2.77, 9.88], [-4.85, 4.31, 10.33], [-6.53, 4.71, 10.39], [-8.95, 4.51, 11.87], [-7.28, 4.88, 11.93], [-7.02, 1.17, 12.46], [-6.52, 3.77, 13.02], [-4.85, 4.01, 13.34], [-7.27, 2.33, 13.58], [-8.95, 2.56, 13.89], [-9.44, 5.16, 14.45], [-4.85, 1.45, 14.99], [-6.52, 1.84, 15.05], [-8.95, 1.61, 16.53], [-7.27, 1.99, 16.6], [-7.02, 3.5, 17.13], [-6.52, 0.89, 17.69], [-4.85, 1.12, 18.01], [-7.27, 4.66, 18.25], [-8.95, 4.89, 18.56], [-9.44, 2.27, 19.12], [-4.85, 3.78, 19.65], [-6.52, 4.19, 19.72], [-8.96, 3.95, 21.23], [-7.28, 4.32, 21.27], [-7.02, 0.58, 21.89], [-6.52, 3.18, 22.28], [-4.85, 3.39, 22.6], [-7.25, 1.78, 22.96], [-8.96, 1.94, 23.23], [-9.46, 4.49, 23.95], [-4.84, 0.86, 24.24], [-6.39, 1.54, 24.4], [-4.12, 2.26, 7.25], [-2.62, 2.62, 7.66], [-2.03, 4.1, 7.77], [-1.67, 1.46, 8.4], [-14.52, 1.68, 8.65], [-2.42, 0.01, 8.92], [-4.1, 0.19, 9.21], [-4.63, 2.77, 9.88], [-0.0, 4.31, 10.33], [-1.68, 4.71, 10.39], [-4.1, 4.51, 11.87], [-2.43, 4.88, 11.93], [-2.17, 1.17, 12.46], [-1.68, 3.77, 13.02], [-0.0, 4.01, 13.34], [-2.43, 2.33, 13.58], [-4.1, 2.56, 13.89], [-4.59, 5.16, 14.45], [-0.0, 1.45, 14.99], [-1.68, 1.84, 15.05], [-4.1, 1.61, 16.53], [-2.43, 1.99, 16.6], [-2.17, 3.5, 17.13], [-1.68, 0.89, 17.69], [-0.0, 1.12, 18.01], [-2.43, 4.66, 18.25], [-4.1, 4.89, 18.56], [-4.59, 2.27, 19.12], [-14.54, 3.78, 19.66], [-1.67, 4.16, 19.71], [-4.07, 3.91, 21.17], [-2.4, 4.36, 21.25], [-2.18, 0.69, 21.67], [-1.64, 3.3, 22.4], [-14.5, 3.48, 22.68], [-2.37, 1.79, 22.87], [-4.04, 1.99, 23.2], [-4.64, 4.59, 23.67], [-14.54, 0.92, 24.36], [-1.67, 1.2, 24.28], [-13.82, 2.26, 7.25], [-12.32, 2.62, 7.66], [-11.73, 4.1, 7.77], [-11.37, 1.46, 8.4], [-9.67, 1.68, 8.65], [-12.12, 0.01, 8.92], [-13.8, 0.19, 9.21], [-14.33, 2.77, 9.88], [-9.7, 4.31, 10.33], [-11.38, 4.71, 10.39], [-13.8, 4.51, 11.87], [-12.13, 4.88, 11.93], [-11.87, 1.17, 12.46], [-11.37, 3.77, 13.02], [-9.7, 4.01, 13.34], [-12.12, 2.33, 13.58], [-13.8, 2.56, 13.89], [-14.29, 5.16, 14.45], [-9.7, 1.45, 14.99], [-11.37, 1.84, 15.05], [-13.8, 1.61, 16.53], [-12.12, 1.99, 16.6], [-11.87, 3.5, 17.13], [-11.37, 0.89, 17.69], [-9.7, 1.12, 18.01], [-12.12, 4.66, 18.25], [-13.8, 4.89, 18.56], [-14.29, 2.27, 19.12], [-9.7, 3.79, 19.66], [-11.37, 4.18, 19.73], [-13.78, 3.95, 21.19], [-12.11, 4.31, 21.29], [-11.82, 0.58, 21.89], [-11.37, 3.19, 22.39], [-9.7, 3.4, 22.69], [-12.12, 1.74, 22.99], [-13.79, 2.02, 23.23], [-14.05, 4.63, 23.78], [-9.7, 0.88, 24.41], [-11.41, 1.26, 24.52], [-13.0, 5.12, 37.4], [-11.9, 2.57, 37.6], [-14.0, 2.49, 35.7], [-0.5, -0.04, 35.66], [-12.99, 5.13, 33.81], [-11.96, 2.43, 33.82], [-14.0, 2.49, 31.97], [-0.49, -0.03, 31.97], [-12.99, 5.12, 30.12], [-11.98, 2.45, 30.11], [-13.9, 2.43, 28.14], [-0.42, 5.13, 28.24], [-12.96, 4.96, 26.19], [-11.76, 2.38, 26.11], [-2.09, 1.21, 37.4], [-0.99, 3.87, 37.6], [-3.09, 3.8, 35.7], [-4.13, 1.27, 35.66], [-2.08, 1.22, 33.81], [-1.05, 3.73, 33.82], [-3.09, 3.79, 31.97], [-4.13, 1.27, 31.97], [-2.08, 1.18, 30.1], [-1.01, 3.7, 30.11], [-3.04, 3.78, 28.24], [-4.11, 1.32, 28.21], [-2.0, 1.1, 26.35], [-0.97, 3.77, 26.42], [-5.73, 2.51, 37.4], [-4.63, -0.04, 37.6], [-6.73, 5.1, 35.7], [-7.77, 2.57, 35.66], [-5.72, 2.52, 33.81], [-4.69, 5.04, 33.82], [-6.73, 5.1, 31.97], [-7.77, 2.58, 31.97], [-5.74, 2.52, 30.1], [-4.69, 5.05, 30.08], [-6.84, 5.12, 28.22], [-7.82, 2.6, 28.27], [-5.93, 2.36, 26.37], [-4.67, 5.02, 26.45], [-9.36, 3.82, 37.4], [-8.27, 1.26, 37.6], [-10.37, 1.19, 35.7], [-11.41, 3.88, 35.66], [-9.36, 3.83, 33.81], [-8.32, 1.12, 33.82], [-10.37, 1.18, 31.97], [-11.4, 3.88, 31.97], [-9.38, 3.83, 30.12], [-8.34, 1.14, 30.12], [-10.42, 1.2, 28.31], [-11.43, 3.88, 28.2], [-9.39, 3.8, 26.4], [-8.48, 1.16, 26.4]], "largest_force_eV_per_A": 0.037}, "run_times": ["structure search with the learned potential PET-MAD and D3 (176 atoms): 517 s on 16 vCPUs (Intel Xeon).", "r²SCAN+rVV10 potentials and edges of a bulk crystal in our DFT code (10 atoms): 12 s on 16 vCPUs (AMD EPYC).", "HSE06 band edges of a bulk crystal in our DFT code (10 atoms): 7 s on 16 vCPUs (AMD EPYC).", "r²SCAN+rVV10 relaxation of a slab in our DFT code, 3 runs (56 to 176 atoms): 60 to 624 s each on 16 vCPUs (AMD EPYC, Intel Xeon).", "r²SCAN+rVV10 single point of a slab in our DFT code, 3 runs (56 to 176 atoms): 37 to 145 s each on 16 vCPUs (AMD EPYC, Intel Xeon)."]}